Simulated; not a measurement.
{"material": "Fm-3m Mg₂Ge(111) on P-3m1 Pr₂O₃(0001)", "family": "junctions of semiconductors and insulators", "design": {"substrate": "Pr2O3", "film": "Mg2Ge", "fit": 1}, "method": "One abrupt interface between two stoichiometric slabs in vacuum, at 0 K, with the film strained to the substrate. Indices are on the axes of each space group's standard setting. Each crystal was relaxed beforehand in r²SCAN+rVV10 in VASP. The learned potential PET-MAD ranked its faces and endings, and with D3 chose the arrangement, and but for magnetic metals and some other magnets set the film's thinning and inner displacements and each slab's far face, which DFT holds as they are. r²SCAN+rVV10 in our DFT code (PAW, 480 eV, dipole correction) relaxed up to 6 Å on each side of the interface, and the same atoms of each slab alone, for up to three pairs of endings. The values are those of the pair with the highest work of separation less the cost of its two cuts, which is the potential's less what the bare slabs gain in DFT. Band edges are those of the unstrained bulk crystals in HSE06, plus any spin–orbit shift from r²SCAN in VASP, lined up by the atoms' potentials in each slab's middle, and followed to the interface along any field there.", "check_against_measurements": {"summary": "The valence offsets were compared with published measurements on 103 pairs, whatever face was measured, and the conduction offsets on 40, many of them derived from measured gaps. They were 0.91 and 0.93 eV off (root mean square). Half of the valence offsets were within 0.38 eV, but 19 missed by over 1 eV, and the worst by 3.9 eV. Sorted afterwards, those with a face that is said to be made neutral by a partly filled plane, or with a warning of a field, did no better than predicting no change, and those with a gap of over 6 eV were about 1.2 eV off. The work and the dipole are unchecked. About a fifth of the library was added after this comparison: most of its magnets, ordered alloys and semimetals, every crystal of over 24 atoms, and those with Pr, Nd or a noble gas.", "properties": {"valence offset": {"bar": "missed, with a mean error in a change of 0.92 eV, against a bar of 0.35 and 1.76 for predicting no change", "least_change_taken_as_resolved": "0.95 eV"}, "conduction offset": {"bar": "missed, with a mean error in a change of 0.70 eV, against a bar of 0.35 and 1.42 for predicting no change", "least_change_taken_as_resolved": "0.95 eV"}}}, "known_limit": "Our DFT code often warns that a k-mesh, which is shifted off Γ, lacks the crystal's symmetry. For 107 bulk crystals with that warning, the HSE06 gaps were within 0.1 eV of VASP's. Its effect on the slabs is untested.", "warnings": ["The 4f electrons of Pr are held in the core, as for a trivalent atom, by pslibrary's PAW files with an added f projector that was set by agreement with VASP.", "In real Pr₂O₃, 4f levels can lie inside this gap, which may then be narrower by over 1 eV, with a higher valence edge, and neither code has them.", "Nothing tests how far the two crystals would react in time, or whether this interface could be grown. Other faces, endings or oxygen contents can give very different values."], "substrate": {"formula": "Pr2O3", "space_group": "P-3m1", "lattice_lengths_A": [3.882, 3.882, 6.031], "face": "(0001)", "cells_in_the_ending": 1, "outer_planes_before_relaxing": "O, Pr at 0.6 Å, O at 2.1 Å", "on_the_relaxed_bare_face": "each element's outermost atom lies at a depth of 0.0 Å for O and 0.6 Å for Pr", "hse06_gap_eV": 5.2, "r2scan_rvv10_gap_without_spin_orbit_coupling_eV": 4.14, "spin_orbit_coupling_included": true, "bare_ionisation_energy_eV": 6.63, "bare_electron_affinity_eV": 1.43}, "film": {"formula": "Mg2Ge", "space_group": "Fm-3m", "lattice_lengths_A": [6.343, 6.343, 6.343], "face": "(111)", "cells_in_the_ending": 1, "outer_planes_before_relaxing": "Mg, Ge at 0.9 Å, Mg at 1.8 Å", "on_the_relaxed_bare_face": "each element's outermost atom lies at a depth of 0.0 Å for Mg and 0.7 Å for Ge", "note": "The lattice lengths are the unstrained crystal's, and the bare levels the strained film's.", "hse06_gap_eV": 0.42, "r2scan_rvv10_gap_without_spin_orbit_coupling_eV": 0.39, "spin_orbit_coupling_included": true, "bare_ionisation_energy_eV": 3.31, "bare_electron_affinity_eV": 2.89}, "fit": "3 cells of Mg₂Ge(111) on 4 of Pr₂O₃(0001), with [11-2] along [11-20], in 52.2 Å² and 123 atoms; the film is strained by −0.1% and −0.1% in the plane and +0.1% along its normal", "values": {"valence_offset_eV": 3.51, "conduction_offset_eV": -1.27, "work_of_separation_J_per_m2": 1.03, "shortest_distance_across_A": 2.0, "interface_dipole_eV": 0.19, "alignment": "straddling (type I), with the lower conduction edge in Mg₂Ge and the higher valence edge in Mg₂Ge"}, "standard_errors": {}, "definitions": {"valence_offset_eV": "The film's valence edge less the substrate's.", "conduction_offset_eV": "The film's conduction edge less the substrate's.", "work_of_separation_J_per_m2": "The energy to part the interface into two relaxed slabs, with the film still strained.", "shortest_distance_across_A": "The shortest distance between an atom of the substrate and one of the film.", "interface_dipole_eV": "How far joining raises the film's levels against the substrate's, from where a common vacuum level puts them."}, "search": ["the learned potential PET-MAD, with D3's dispersion, relaxed 32 placings, and has a work of separation of 1.14 J/m² for this one", "Pr₂O₃ ends, before relaxing and in one cell of its face, in O, Pr at 0.6 Å, O at 2.1 Å", "Mg₂Ge ends, before relaxing and in one cell of its face, in Mg, Ge at 0.9 Å, Mg at 1.8 Å", "the potential has no spin, and was given La in place of Pr"], "other_endings": [], "bonding": "shortest distance across 2.00 Å (Mg–O, the film's atom first); contacts within 1.17 times their covalent radii and 0.7 Å of both atoms' shortest: Mg–O 5.7 per nm² at 2.00 Å, Ge–Pr 5.7 per nm² at 3.48 Å", "structure": {"cell_A": [[7.764, 0.0, 0.0], [-3.882, 6.723, 0.0], [0.0, 0.0, 56.0]], "symbols": "O Pr O Pr O O Pr O Pr O O Pr O Pr O O Pr O Pr O O Pr O Pr O O Pr O Pr O O Pr O Pr O O Pr O Pr O O Pr O Pr O O Pr O Pr O O Pr O Pr O O Pr O Pr O Mg Ge Mg Mg Ge Mg Mg Ge Mg Mg Ge Mg Mg Ge Mg Mg Ge Mg Mg Ge Mg Mg Ge Mg Mg Ge Mg Mg Ge Mg Mg Ge Mg Mg Ge Mg Mg Ge Mg Mg Ge Mg Mg Ge Mg Mg Ge Mg Mg Ge Mg Mg Ge Mg Mg Ge Mg Mg Ge Mg Mg Ge Mg", "substrate_atoms": 60, "positions_from_the_learned_potential_A": [[-0.0, 2.24, 6.8], [1.94, 1.12, 7.45], [0.0, 0.01, 9.01], [-0.0, 2.24, 10.52], [1.94, 1.12, 11.2], [0.0, 2.24, 13.0], [1.94, 1.12, 13.64], [0.0, 0.0, 15.13], [0.0, 2.24, 16.62], [1.94, 1.12, 17.27], [0.02, 2.21, 19.15], [1.94, 1.12, 19.85], [7.35, 0.1, 21.28], [-0.26, 1.92, 22.94], [1.93, 1.13, 22.73], [-1.94, 5.6, 6.8], [-0.0, 4.48, 7.45], [-1.94, 3.37, 9.01], [-1.94, 5.6, 10.52], [0.0, 4.48, 11.2], [-1.94, 5.6, 13.0], [0.0, 4.48, 13.64], [-1.94, 3.36, 15.13], [-1.94, 5.6, 16.62], [0.0, 4.48, 17.27], [-1.92, 5.64, 19.15], [0.04, 4.48, 19.7], [5.82, 3.36, 21.64], [-1.53, 5.55, 22.93], [0.33, 4.03, 23.66], [3.88, 2.24, 6.8], [5.82, 1.12, 7.45], [3.88, 0.01, 9.01], [3.88, 2.24, 10.52], [5.82, 1.12, 11.2], [3.88, 2.24, 13.0], [5.82, 1.12, 13.64], [3.88, -0.0, 15.13], [3.88, 2.24, 16.62], [5.82, 1.12, 17.27], [3.84, 2.24, 19.15], [5.79, 1.09, 19.71], [0.13, 6.33, 21.27], [3.71, 2.63, 22.94], [5.25, 1.06, 23.66], [1.94, 5.6, 6.8], [3.88, 4.48, 7.45], [1.94, 3.37, 9.01], [1.94, 5.6, 10.52], [3.88, 4.48, 11.2], [1.94, 5.6, 13.0], [3.88, 4.48, 13.64], [1.94, 3.36, 15.13], [1.94, 5.6, 16.62], [3.88, 4.48, 17.27], [1.94, 5.6, 18.99], [3.86, 4.52, 19.71], [2.23, 3.68, 21.29], [1.93, 5.6, 22.76], [4.1, 5.01, 23.66], [1.93, 1.12, 49.2], [3.22, 3.37, 48.5], [0.64, 3.37, 47.5], [3.23, 3.37, 45.7], [0.64, 3.37, 44.76], [1.93, 1.13, 43.86], [0.64, 3.37, 42.03], [1.93, 1.13, 41.11], [3.23, 3.37, 40.2], [1.93, 1.13, 38.36], [3.23, 3.37, 37.45], [0.64, 3.37, 36.53], [3.23, 3.37, 34.69], [0.64, 3.37, 33.78], [1.93, 1.13, 32.86], [0.64, 3.37, 31.03], [1.93, 1.13, 30.16], [3.23, 3.34, 29.17], [1.94, 1.13, 27.38], [3.22, 3.26, 26.44], [0.64, 3.6, 25.59], [5.81, 3.37, 49.2], [-0.66, 5.61, 48.5], [4.52, 5.61, 47.5], [-0.66, 5.61, 45.7], [4.52, 5.61, 44.76], [5.81, 3.37, 43.86], [4.52, 5.61, 42.03], [5.81, 3.37, 41.11], [-0.66, 5.61, 40.2], [5.81, 3.37, 38.36], [-0.66, 5.61, 37.45], [4.52, 5.61, 36.53], [-0.66, 5.61, 34.69], [4.52, 5.61, 33.78], [5.81, 3.37, 32.86], [4.52, 5.61, 31.03], [5.81, 3.37, 30.12], [-0.68, 5.62, 29.17], [5.82, 3.37, 27.35], [-0.73, 5.67, 26.44], [4.32, 5.49, 25.59], [1.93, 5.61, 49.2], [7.1, 1.12, 48.5], [4.52, 1.13, 47.5], [7.11, 1.13, 45.7], [4.52, 1.13, 44.76], [1.93, 5.61, 43.86], [4.52, 1.13, 42.03], [1.93, 5.61, 41.11], [7.11, 1.13, 40.2], [1.93, 5.61, 38.36], [7.11, 1.13, 37.45], [4.52, 1.13, 36.53], [7.11, 1.13, 34.69], [4.52, 1.13, 33.78], [1.93, 5.61, 32.86], [4.52, 1.13, 31.03], [1.93, 5.61, 30.12], [-0.63, 1.14, 29.17], [1.93, 5.61, 27.43], [-0.55, 1.17, 26.44], [4.73, 1.0, 25.59]], "relaxed_positions_A": [[-0.0, 2.24, 6.8], [1.94, 1.12, 7.45], [0.0, 0.01, 9.01], [-0.0, 2.24, 10.52], [1.94, 1.12, 11.2], [0.0, 2.24, 13.0], [1.94, 1.12, 13.64], [0.0, 0.0, 15.13], [0.0, 2.24, 16.62], [1.94, 1.12, 17.27], [0.02, 2.2, 19.12], [1.94, 1.12, 19.87], [7.36, 0.05, 21.18], [-0.27, 1.91, 22.84], [1.94, 1.12, 22.54], [-1.94, 5.6, 6.8], [-0.0, 4.48, 7.45], [-1.94, 3.37, 9.01], [-1.94, 5.6, 10.52], [0.0, 4.48, 11.2], [-1.94, 5.6, 13.0], [0.0, 4.48, 13.64], [-1.94, 3.36, 15.13], [-1.94, 5.6, 16.62], [0.0, 4.48, 17.27], [-1.92, 5.64, 19.12], [0.05, 4.48, 19.67], [5.82, 3.36, 21.51], [-1.52, 5.54, 22.84], [0.31, 4.05, 23.52], [3.88, 2.24, 6.8], [5.82, 1.12, 7.45], [3.88, 0.01, 9.01], [3.88, 2.24, 10.52], [5.82, 1.12, 11.2], [3.88, 2.24, 13.0], [5.82, 1.12, 13.64], [3.88, 0.0, 15.13], [3.88, 2.24, 16.62], [5.82, 1.12, 17.27], [3.84, 2.24, 19.12], [5.79, 1.08, 19.67], [0.15, 6.35, 21.18], [3.73, 2.64, 22.84], [5.29, 1.07, 23.52], [1.94, 5.6, 6.8], [3.88, 4.48, 7.45], [1.94, 3.37, 9.01], [1.94, 5.6, 10.52], [3.88, 4.48, 11.2], [1.94, 5.6, 13.0], [3.88, 4.48, 13.64], [1.94, 3.36, 15.13], [1.94, 5.6, 16.62], [3.88, 4.48, 17.27], [1.94, 5.6, 18.94], [3.86, 4.53, 19.67], [2.19, 3.68, 21.18], [1.94, 5.6, 22.65], [4.1, 4.97, 23.52], [1.93, 1.12, 49.06], [3.23, 3.36, 48.35], [0.64, 3.36, 47.35], [3.23, 3.36, 45.55], [0.64, 3.37, 44.61], [1.94, 1.12, 43.72], [0.64, 3.36, 41.88], [1.94, 1.12, 40.96], [3.23, 3.36, 40.05], [1.94, 1.12, 38.21], [3.23, 3.36, 37.3], [0.64, 3.36, 36.38], [3.23, 3.36, 34.55], [0.64, 3.36, 33.63], [1.94, 1.12, 32.71], [0.64, 3.36, 30.88], [1.94, 1.12, 30.0], [3.23, 3.33, 29.02], [1.94, 1.12, 27.22], [3.21, 3.24, 26.23], [0.64, 3.59, 25.44], [5.81, 3.36, 49.06], [-0.65, 5.6, 48.35], [4.52, 5.6, 47.35], [-0.65, 5.61, 45.55], [4.53, 5.61, 44.61], [5.82, 3.36, 43.72], [4.53, 5.61, 41.88], [5.82, 3.36, 40.96], [-0.65, 5.61, 40.05], [5.82, 3.36, 38.21], [-0.65, 5.61, 37.3], [4.53, 5.61, 36.38], [-0.65, 5.61, 34.55], [4.53, 5.61, 33.63], [5.82, 3.36, 32.71], [4.53, 5.61, 30.88], [5.82, 3.36, 29.94], [-0.68, 5.63, 29.02], [5.82, 3.36, 27.18], [-0.75, 5.68, 26.23], [4.33, 5.49, 25.44], [1.93, 5.6, 49.06], [7.11, 1.12, 48.35], [4.52, 1.12, 47.35], [7.11, 1.12, 45.55], [4.53, 1.12, 44.61], [1.94, 5.61, 43.72], [4.53, 1.12, 41.88], [1.94, 5.61, 40.96], [7.11, 1.12, 40.05], [1.94, 5.61, 38.21], [7.11, 1.12, 37.3], [4.53, 1.12, 36.38], [7.11, 1.12, 34.55], [4.53, 1.12, 33.63], [1.94, 5.61, 32.71], [4.53, 1.12, 30.88], [1.94, 5.61, 29.94], [-0.62, 1.14, 29.02], [1.94, 5.61, 27.25], [-0.53, 1.17, 26.23], [4.72, 1.01, 25.44]], "largest_force_eV_per_A": 0.04}, "run_times": ["structure search with the learned potential PET-MAD and D3 (123 atoms): 153 s on 16 vCPUs (AMD EPYC).", "r²SCAN+rVV10 potentials and edges of a bulk crystal in our DFT code, 2 runs (3 to 5 atoms): 4 to 10 s each on 16 vCPUs (AMD EPYC, Intel Xeon).", "HSE06 band edges of a bulk crystal in our DFT code (5 atoms): 28 s on 16 vCPUs (Intel Xeon).", "HSE06 band edges of a bulk crystal in our DFT code (3 atoms): 9 s on 16 vCPUs (AMD EPYC).", "r²SCAN+rVV10 relaxation of a slab in our DFT code, 3 runs (60 to 123 atoms): 87 to 1,232 s each on 16 vCPUs (AMD EPYC, Intel Xeon).", "r²SCAN+rVV10 single point of a slab in our DFT code, 3 runs (60 to 123 atoms): 26 to 244 s each on 16 vCPUs (Intel Xeon)."]}